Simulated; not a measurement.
{"material": "amorphous Si₆₀Al₃₄Y₆ oxynitride with 33% N", "family": "silicate, aluminate and oxynitride glasses", "design": {"Al": 34, "Mg": 0, "Sr": 0, "La": 0, "Y": 6, "Sc": 0, "Ta": 0, "Ti": 0, "nitrogen": 33}, "nominal_atomic_percent": {"Si": 23.57, "Al": 13.36, "Y": 2.36, "O": 40.67, "N": 20.03}, "method": "One small cell of this glass, which a learned potential quenched from the melt. r²SCAN in the DFT code relaxed the atoms without spin, in a cell whose volume the potential had set, and HSE06 was run on the result. A gap lies between a cell's highest filled and lowest empty levels at Γ, so tail and defect states count. The formation energy is from the elements' crystals and O₂ and N₂ molecules, with no correction. The quench is many orders of magnitude faster than any real melt's, and the glass has no hydrogen or pores, so a deposited film may be denser or lighter. This composition may crystallise, unmix or lose nitrogen when it is really melted.", "check_against_measurements": "None of these values has been checked against measurements.", "atoms_in_the_cell": {"Al": 11, "N": 16, "O": 33, "Si": 18, "Y": 3}, "shows_crystalline_order": false, "formation_energy_ev_per_atom": -2.397, "r2scan_gap_ev": 3.016, "hse06_gap_ev": 3.939, "relaxation": {"converged": true, "steps": 6, "energy_change_ev": -0.086, "largest_force_left_ev_per_angstrom": 0.038}, "structure_from_the_learned_potential": {"cubic_cell_side_angstrom": 9.987, "positions_angstrom": {"Al": [[9.831, 8.947, 3.914], [4.901, 7.873, 4.332], [3.998, 0.591, 6.088], [8.168, 3.665, 0.995], [9.34, 5.284, 8.179], [1.488, 1.672, 5.163], [6.276, 1.294, 9.706], [5.525, 2.945, 2.105], [4.963, 6.031, 9.072], [1.159, 6.702, 6.208], [3.948, 9.307, 9.21]], "N": [[6.906, 4.764, 5.079], [9.518, 2.495, 1.663], [8.999, 3.974, 6.911], [6.265, 1.616, 7.848], [0.878, 8.312, 2.453], [7.71, 5.065, 2.174], [1.949, 5.565, 2.964], [1.317, 2.092, 7.025], [4.655, 7.762, 8.492], [9.927, 9.85, 0.564], [1.737, 1.981, 9.872], [5.576, 4.641, 7.72], [2.388, 7.128, 7.438], [4.619, 6.285, 5.754], [4.436, 8.855, 5.871], [1.22, 3.09, 3.94]], "O": [[9.559, 6.879, 7.179], [3.789, 2.866, 8.551], [8.728, 8.352, 5.159], [3.272, 0.465, 7.868], [9.506, 5.252, 4.54], [6.855, 0.536, 5.253], [0.231, 0.783, 4.079], [8.812, 1.32, 6.675], [6.33, 1.687, 2.962], [6.18, 6.898, 3.564], [8.238, 7.664, 0.987], [3.825, 2.55, 1.975], [2.694, 9.2, 0.559], [7.716, 9.161, 7.414], [1.216, 7.706, 4.763], [8.569, 2.859, 4.271], [6.086, 6.196, 0.357], [8.46, 5.148, 9.766], [7.392, 0.181, 0.348], [5.523, 9.348, 3.341], [7.132, 6.734, 6.879], [1.015, 5.089, 8.726], [1.119, 7.33, 9.876], [3.451, 7.911, 3.241], [6.559, 2.878, 0.62], [1.805, 5.127, 5.583], [5.257, 4.413, 3.068], [2.982, 0.941, 4.677], [3.294, 5.623, 9.723], [4.826, 0.455, 0.26], [9.245, 2.31, 9.065], [8.172, 9.627, 2.854], [4.488, 2.499, 6.106]], "Si": [[6.597, 5.366, 3.435], [8.271, 7.853, 6.602], [0.157, 1.573, 0.297], [9.788, 2.287, 3.346], [5.147, 2.967, 7.577], [6.081, 5.598, 6.372], [1.163, 8.66, 0.825], [2.028, 6.364, 8.914], [1.953, 7.275, 3.279], [9.645, 2.468, 7.442], [8.491, 4.161, 5.28], [8.385, 9.284, 1.155], [2.448, 1.88, 8.345], [4.016, 7.577, 6.907], [1.033, 4.77, 4.15], [7.59, 6.172, 0.863], [6.782, 0.318, 3.642], [7.335, 0.677, 6.822]], "Y": [[3.809, 4.311, 4.816], [3.769, 0.272, 2.311], [2.421, 3.886, 1.003]]}}, "structure_relaxed_by_dft": {"cubic_cell_side_angstrom": 9.987, "positions_angstrom": {"Al": [[9.826, 8.932, 3.904], [4.901, 7.864, 4.318], [3.987, 0.57, 6.083], [8.164, 3.665, 0.992], [9.344, 5.291, 8.186], [1.49, 1.674, 5.182], [6.268, 1.296, 9.707], [5.513, 2.967, 2.11], [4.969, 6.061, 9.081], [1.172, 6.711, 6.206], [3.976, 9.303, 9.219]], "N": [[6.91, 4.767, 5.084], [9.517, 2.488, 1.661], [9.01, 3.971, 6.92], [6.261, 1.605, 7.848], [0.889, 8.323, 2.446], [7.72, 5.06, 2.182], [1.923, 5.568, 2.951], [1.317, 2.085, 7.044], [4.684, 7.778, 8.48], [9.925, 9.846, 0.544], [1.743, 1.984, 9.886], [5.567, 4.639, 7.711], [2.41, 7.11, 7.425], [4.633, 6.286, 5.746], [4.444, 8.841, 5.857], [1.207, 3.088, 3.96]], "O": [[9.563, 6.881, 7.172], [3.789, 2.869, 8.557], [8.713, 8.322, 5.134], [3.275, 0.452, 7.873], [9.501, 5.231, 4.537], [6.871, 0.539, 5.241], [0.232, 0.776, 4.079], [8.812, 1.323, 6.676], [6.302, 1.699, 2.967], [6.203, 6.907, 3.554], [8.232, 7.669, 0.988], [3.815, 2.574, 1.967], [2.699, 9.204, 0.558], [7.708, 9.158, 7.392], [1.217, 7.701, 4.755], [8.57, 2.837, 4.284], [6.082, 6.188, 0.38], [8.451, 5.157, 9.77], [7.385, 0.185, 0.346], [5.502, 9.354, 3.336], [7.129, 6.736, 6.887], [1.015, 5.082, 8.746], [1.136, 7.328, 9.879], [3.451, 7.888, 3.225], [6.548, 2.887, 0.619], [1.819, 5.137, 5.575], [5.261, 4.432, 3.081], [2.96, 0.915, 4.682], [3.301, 5.621, 9.717], [4.813, 0.483, 0.275], [9.244, 2.312, 9.071], [8.163, 9.638, 2.843], [4.474, 2.488, 6.104]], "Si": [[6.604, 5.375, 3.443], [8.266, 7.848, 6.591], [0.159, 1.568, 0.296], [9.795, 2.275, 3.355], [5.144, 2.965, 7.569], [6.088, 5.597, 6.372], [1.173, 8.664, 0.816], [2.037, 6.362, 8.901], [1.953, 7.275, 3.275], [9.647, 2.463, 7.451], [8.487, 4.151, 5.29], [8.384, 9.287, 1.147], [2.461, 1.862, 8.354], [4.026, 7.584, 6.906], [1.035, 4.772, 4.15], [7.583, 6.173, 0.88], [6.763, 0.322, 3.633], [7.335, 0.674, 6.816]], "Y": [[3.821, 4.346, 4.856], [3.751, 0.272, 2.312], [2.416, 3.906, 0.999]]}}, "run_times": ["a learned potential's quench at 7 K/ps in LAMMPS, 4 melts to a run, 4 runs (399 to 402 atoms): 4,329 to 4,925 s each on 4 vCPUs (AMD EPYC).", "a learned potential's quench of 6 small cells in LAMMPS (79 atoms): 274 s on 4 vCPUs (AMD EPYC).", "r²SCAN relaxation, 6 runs (79 to 81 atoms): 21 to 64 s each on 16 vCPUs (AMD EPYC, Intel Xeon).", "r²SCAN single point, 6 runs (79 to 81 atoms): 5 to 20 s each on 16 vCPUs (AMD EPYC, Intel Xeon).", "HSE06 single point, 6 runs (79 to 81 atoms): 12 to 48 s each on 16 vCPUs (AMD EPYC, Intel Xeon)."]}